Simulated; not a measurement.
{"material": "Pmn2₁ Ag₃PSe₄(010) on Pnma YF₃(101)", "family": "junctions of semiconductors and insulators", "design": {"substrate": "YF3", "film": "Ag3PSe4", "fit": 1}, "method": "One abrupt interface between two stoichiometric slabs in vacuum, at 0 K, with the film strained to the substrate. Indices are on the axes of each space group's standard setting. Each crystal was relaxed beforehand in r²SCAN+rVV10 in VASP. The learned potential PET-MAD ranked its faces and endings, and with D3 chose the arrangement, and but for magnetic metals and some other magnets set the film's thinning and inner displacements and each slab's far face, which DFT holds as they are. r²SCAN+rVV10 in our DFT code (PAW, 480 eV, dipole correction) relaxed up to 6 Å on each side of the interface, and the same atoms of each slab alone, for up to three pairs of endings. The values are those of the pair with the highest work of separation less the cost of its two cuts, which is the potential's less what the bare slabs gain in DFT. Band edges are those of the unstrained bulk crystals in HSE06, plus any spin–orbit shift from r²SCAN in VASP, lined up by the atoms' potentials in each slab's middle, and followed to the interface along any field there.", "check_against_measurements": {"summary": "The valence offsets were compared with published measurements on 103 pairs, whatever face was measured, and the conduction offsets on 40, many of them derived from measured gaps. They were 0.91 and 0.93 eV off (root mean square). Half of the valence offsets were within 0.38 eV, but 19 missed by over 1 eV, and the worst by 3.9 eV. Sorted afterwards, those with a face that is said to be made neutral by a partly filled plane, or with a warning of a field, did no better than predicting no change, and those with a gap of over 6 eV were about 1.2 eV off. The work and the dipole are unchecked. About a fifth of the library was added after this comparison: most of its magnets, ordered alloys and semimetals, every crystal of over 24 atoms, and those with Pr, Nd or a noble gas.", "properties": {"valence offset": {"bar": "missed, with a mean error in a change of 0.92 eV, against a bar of 0.35 and 1.76 for predicting no change", "least_change_taken_as_resolved": "0.95 eV"}, "conduction offset": {"bar": "missed, with a mean error in a change of 0.70 eV, against a bar of 0.35 and 1.42 for predicting no change", "least_change_taken_as_resolved": "0.95 eV"}}}, "warnings": ["Nothing tests how far the two crystals would react in time, or whether this interface could be grown. Other faces, endings or oxygen contents can give very different values."], "caution": "Some of these results are doubtful; see the notes after them.", "substrate": {"formula": "YF3", "space_group": "Pnma", "lattice_lengths_A": [6.37, 6.835, 4.34], "face": "(101)", "cells_in_the_ending": 1, "outer_planes_before_relaxing": "F, F at 0.6 Å, F₂ at 1.0 Å, Y at 1.3 Å (the cut goes through a plane of F₂, and leaves it partly filled, with F)", "on_the_relaxed_bare_face": "each element's outermost atom lies at a depth of 0.0 Å for F and 1.3 Å for Y", "hse06_gap_eV": 10.31, "r2scan_rvv10_gap_without_spin_orbit_coupling_eV": 8.72, "spin_orbit_coupling_included": true, "bare_ionisation_energy_eV": 10.91, "bare_electron_affinity_eV": 0.59}, "film": {"formula": "Ag3PSe4", "space_group": "Pmn2_1", "lattice_lengths_A": [7.972, 7.166, 6.817], "face": "(010)", "cells_in_the_ending": 1, "outer_planes_before_relaxing": "Se₂, Ag₂ at 0.3 Å, PSe at 1.1 Å, Ag at 1.4 Å", "on_the_relaxed_bare_face": "each element's outermost atom lies at a depth of 0.0 Å for Se, 1.1 Å for Ag and 1.2 Å for P", "note": "The lattice lengths are the unstrained crystal's, and the bare levels the strained film's.", "hse06_gap_eV": 1.33, "r2scan_rvv10_gap_without_spin_orbit_coupling_eV": 0.7, "spin_orbit_coupling_included": true, "bare_ionisation_energy_eV": 5.78, "bare_electron_affinity_eV": 4.46}, "fit": "1 cell of Ag₃PSe₄(010) on 1 of YF₃(101), with [001] along [010], in 52.7 Å² and 160 atoms; the film is strained by +0.3% and −3.3% in the plane and +1.9% along its normal", "values": {"valence_offset_eV": 4.86, "conduction_offset_eV": -4.13, "work_of_separation_J_per_m2": 0.44, "shortest_distance_across_A": 2.49, "interface_dipole_eV": -0.26, "alignment": "straddling (type I), with the lower conduction edge in Ag₃PSe₄ and the higher valence edge in Ag₃PSe₄"}, "standard_errors": {}, "definitions": {"valence_offset_eV": "The film's valence edge less the substrate's.", "conduction_offset_eV": "The film's conduction edge less the substrate's.", "work_of_separation_J_per_m2": "The energy to part the interface into two relaxed slabs, with the film still strained.", "shortest_distance_across_A": "The shortest distance between an atom of the substrate and one of the film.", "interface_dipole_eV": "How far joining raises the film's levels against the substrate's, from where a common vacuum level puts them."}, "search": ["the learned potential PET-MAD, with D3's dispersion, relaxed 32 placings, and has a work of separation of 0.45 J/m² for this one", "YF₃ ends, before relaxing and in one cell of its face, in F, F at 0.6 Å, F₂ at 1.0 Å, Y at 1.3 Å (the cut goes through a plane of F₂, and leaves it partly filled, with F)", "Ag₃PSe₄ ends, before relaxing and in one cell of its face, in Se₂, Ag₂ at 0.3 Å, PSe at 1.1 Å, Ag at 1.4 Å"], "other_endings": [], "bonding": "shortest distance across 2.49 Å (Ag–F, the film's atom first); contacts within 1.17 times their covalent radii and 0.7 Å of both atoms' shortest: Se–Y 3.8 per nm² at 3.27–3.54 Å", "structure": {"cell_A": [[6.835, 0.0, 0.0], [0.0, 7.708, 0.0], [0.0, 0.0, 64.0]], "symbols": "F F F F Y Y F F F F Y Y F F F F F F F F Y Y F F F F Y Y F F F F F F F F Y Y F F F F Y Y F F F F F F F F Y Y F F F F Y Y F F F F F F F F Y Y F F F F Y Y F F F F F F F F Y Y F F F F Y Y F F F F Se Se Ag Ag Se P Ag Se Se Ag P Se Ag Ag Se Se Se Se Ag Ag Se P Ag Se Se Ag P Se Ag Ag Se Se Se Se Ag Ag Se P Ag Se Se Ag P Se Ag Ag Se Se Se Se Ag Ag Se P Ag Se Se Ag P Se Ag Ag Se Se", "substrate_atoms": 96, "positions_from_the_learned_potential_A": [[1.71, 5.77, 6.91], [1.71, 2.04, 7.45], [3.79, 0.32, 7.67], [6.47, 0.32, 7.67], [1.71, 4.05, 8.25], [1.71, 7.63, 8.34], [3.89, 3.42, 8.47], [6.36, 3.42, 8.47], [3.09, 5.75, 9.03], [0.33, 5.75, 9.03], [5.13, 1.41, 9.02], [5.13, 4.99, 9.64], [2.98, 1.25, 9.86], [0.44, 1.25, 9.86], [5.13, 7.21, 10.25], [1.71, 3.67, 10.44], [5.13, 2.98, 10.81], [1.71, 7.03, 11.14], [3.86, 5.31, 11.47], [6.39, 5.31, 11.48], [1.71, 1.48, 11.74], [1.71, 5.08, 12.25], [3.86, 0.91, 12.28], [6.39, 0.91, 12.28], [2.99, 3.23, 12.65], [0.43, 3.23, 12.65], [5.13, 6.76, 12.72], [5.13, 2.6, 13.17], [2.99, 6.51, 13.49], [0.43, 6.51, 13.49], [5.13, 4.8, 13.89], [1.71, 1.16, 14.04], [5.13, 0.53, 14.5], [1.71, 4.6, 14.65], [3.85, 2.89, 15.04], [6.4, 2.89, 15.04], [1.71, 6.79, 15.37], [1.71, 2.63, 15.82], [3.85, 6.17, 15.89], [6.4, 6.17, 15.89], [2.99, 0.78, 16.24], [0.43, 0.78, 16.24], [5.13, 4.32, 16.31], [5.13, 0.16, 16.76], [2.99, 4.06, 17.08], [0.43, 4.06, 17.08], [5.13, 2.35, 17.47], [1.71, 6.43, 17.63], [5.13, 5.79, 18.08], [1.71, 2.16, 18.24], [3.85, 0.45, 18.63], [6.4, 0.45, 18.63], [1.71, 4.35, 18.95], [1.71, 0.19, 19.4], [3.85, 3.72, 19.47], [6.4, 3.72, 19.47], [2.99, 6.05, 19.82], [0.43, 6.05, 19.82], [5.13, 1.88, 19.89], [5.13, 5.42, 20.34], [2.99, 1.62, 20.67], [0.43, 1.62, 20.67], [5.13, 7.62, 21.06], [1.71, 3.98, 21.21], [5.13, 3.35, 21.67], [1.71, 7.42, 21.82], [3.85, 5.71, 22.22], [6.4, 5.71, 22.22], [1.71, 1.91, 22.54], [1.71, 5.45, 22.97], [3.85, 1.3, 23.09], [6.4, 1.3, 23.09], [2.98, 3.61, 23.41], [0.44, 3.61, 23.42], [5.13, 7.15, 23.47], [5.12, 3.02, 23.94], [2.98, 6.91, 24.23], [0.45, 6.91, 24.22], [5.13, 5.2, 24.66], [1.7, 1.55, 24.91], [5.13, 0.87, 25.29], [1.71, 5.03, 25.45], [3.84, 3.26, 25.81], [6.41, 3.23, 25.8], [1.71, 7.25, 26.08], [1.71, 3.11, 26.68], [3.77, 6.55, 26.65], [6.47, 6.57, 26.62], [2.97, 1.15, 27.2], [0.46, 1.14, 27.24], [5.13, 4.67, 27.15], [5.13, 0.53, 27.49], [3.07, 4.34, 27.97], [0.36, 4.36, 27.9], [5.12, 2.61, 28.2], [5.16, 6.34, 28.71], [5.2, 2.79, 57.09], [5.19, 6.35, 57.09], [0.61, 2.44, 55.94], [0.6, 6.69, 55.94], [2.3, 4.56, 56.01], [4.53, 4.57, 55.93], [5.03, 0.72, 55.43], [2.21, 0.71, 54.92], [5.55, 4.57, 53.92], [1.5, 4.57, 53.5], [1.19, 0.71, 52.95], [5.8, 0.72, 52.93], [4.41, 2.95, 52.21], [4.42, 6.2, 52.22], [1.88, 2.49, 51.84], [1.88, 6.65, 51.83], [5.29, 2.79, 49.68], [5.29, 6.34, 49.68], [1.0, 2.36, 49.3], [0.99, 6.78, 49.31], [2.39, 4.57, 48.54], [4.61, 4.57, 48.52], [4.89, 0.71, 48.12], [2.19, 0.71, 47.69], [5.62, 4.56, 46.53], [1.48, 4.57, 46.09], [1.19, 0.71, 45.7], [5.81, 0.72, 45.67], [4.41, 2.95, 44.9], [4.42, 6.2, 44.92], [1.88, 2.49, 44.54], [1.88, 6.65, 44.53], [5.29, 2.79, 42.37], [5.29, 6.34, 42.38], [1.0, 2.36, 42.0], [0.99, 6.78, 42.01], [2.39, 4.57, 41.24], [4.61, 4.57, 41.21], [4.89, 0.71, 40.82], [2.19, 0.71, 40.39], [5.62, 4.56, 39.23], [1.48, 4.57, 38.78], [1.19, 0.71, 38.4], [5.81, 0.72, 38.37], [4.41, 2.95, 37.6], [4.42, 6.2, 37.61], [1.88, 2.49, 37.24], [1.88, 6.65, 37.23], [5.29, 2.79, 35.07], [5.29, 6.34, 35.08], [1.0, 2.36, 34.7], [0.99, 6.78, 34.7], [2.39, 4.56, 33.97], [4.62, 4.57, 33.94], [4.87, 0.7, 33.44], [2.12, 0.7, 33.0], [5.67, 4.63, 31.99], [1.65, 4.67, 31.47], [1.14, 0.75, 30.98], [5.75, 0.79, 30.97], [4.16, 2.99, 30.74], [4.04, 6.3, 30.93], [1.81, 2.57, 29.92], [1.78, 6.7, 29.77]], "relaxed_positions_A": [[1.71, 5.77, 6.91], [1.71, 2.04, 7.45], [3.79, 0.32, 7.67], [6.47, 0.32, 7.67], [1.71, 4.05, 8.25], [1.71, 7.63, 8.34], [3.89, 3.42, 8.47], [6.36, 3.42, 8.47], [3.09, 5.75, 9.03], [0.33, 5.75, 9.03], [5.13, 1.41, 9.02], [5.13, 4.99, 9.64], [2.98, 1.25, 9.86], [0.44, 1.25, 9.86], [5.13, 7.21, 10.25], [1.71, 3.67, 10.44], [5.13, 2.98, 10.81], [1.71, 7.03, 11.14], [3.86, 5.31, 11.47], [6.39, 5.31, 11.48], [1.71, 1.48, 11.74], [1.71, 5.08, 12.25], [3.86, 0.91, 12.28], [6.39, 0.91, 12.28], [2.99, 3.23, 12.65], [0.43, 3.23, 12.65], [5.13, 6.76, 12.72], [5.13, 2.6, 13.17], [2.99, 6.51, 13.49], [0.43, 6.51, 13.49], [5.13, 4.8, 13.89], [1.71, 1.16, 14.04], [5.13, 0.53, 14.5], [1.71, 4.6, 14.65], [3.85, 2.89, 15.04], [6.4, 2.89, 15.04], [1.71, 6.79, 15.37], [1.71, 2.63, 15.82], [3.85, 6.17, 15.89], [6.4, 6.17, 15.89], [2.99, 0.78, 16.24], [0.43, 0.78, 16.24], [5.13, 4.32, 16.31], [5.13, 0.16, 16.76], [2.99, 4.06, 17.08], [0.43, 4.06, 17.08], [5.13, 2.35, 17.47], [1.71, 6.43, 17.63], [5.13, 5.79, 18.08], [1.71, 2.16, 18.24], [3.85, 0.45, 18.63], [6.4, 0.45, 18.63], [1.71, 4.35, 18.95], [1.71, 0.19, 19.4], [3.85, 3.72, 19.47], [6.4, 3.72, 19.47], [2.99, 6.05, 19.82], [0.43, 6.05, 19.82], [5.13, 1.88, 19.89], [5.13, 5.42, 20.34], [2.99, 1.62, 20.67], [0.43, 1.62, 20.67], [5.13, 7.62, 21.06], [1.71, 3.98, 21.21], [5.13, 3.35, 21.67], [1.71, 7.42, 21.82], [3.85, 5.71, 22.22], [6.4, 5.71, 22.22], [1.71, 1.91, 22.54], [1.71, 5.45, 22.99], [3.85, 1.29, 23.08], [6.4, 1.29, 23.07], [2.98, 3.6, 23.4], [0.44, 3.6, 23.4], [5.13, 7.14, 23.47], [5.13, 3.0, 23.95], [2.98, 6.91, 24.22], [0.45, 6.91, 24.21], [5.13, 5.18, 24.64], [1.71, 1.54, 24.88], [5.13, 0.86, 25.28], [1.71, 5.02, 25.43], [3.83, 3.25, 25.79], [6.42, 3.23, 25.78], [1.71, 7.25, 26.07], [1.71, 3.11, 26.69], [3.77, 6.55, 26.62], [6.47, 6.56, 26.59], [2.98, 1.15, 27.17], [0.46, 1.14, 27.2], [5.14, 4.66, 27.12], [5.13, 0.52, 27.49], [3.07, 4.35, 27.94], [0.36, 4.36, 27.87], [5.12, 2.6, 28.14], [5.16, 6.33, 28.67], [5.19, 2.78, 57.07], [5.19, 6.33, 57.07], [0.6, 2.42, 55.92], [0.6, 6.67, 55.92], [2.29, 4.54, 55.99], [4.52, 4.55, 55.91], [5.02, 0.7, 55.41], [2.2, 0.69, 54.9], [5.54, 4.55, 53.9], [1.49, 4.55, 53.48], [1.19, 0.7, 52.93], [5.8, 0.7, 52.91], [4.4, 2.93, 52.19], [4.41, 6.18, 52.2], [1.87, 2.47, 51.82], [1.88, 6.63, 51.81], [5.29, 2.78, 49.65], [5.29, 6.33, 49.66], [0.99, 2.34, 49.28], [0.99, 6.77, 49.29], [2.39, 4.56, 48.52], [4.61, 4.55, 48.5], [4.89, 0.7, 48.1], [2.18, 0.7, 47.67], [5.61, 4.55, 46.51], [1.48, 4.55, 46.06], [1.19, 0.7, 45.68], [5.8, 0.7, 45.65], [4.4, 2.93, 44.88], [4.41, 6.18, 44.9], [1.87, 2.47, 44.52], [1.88, 6.63, 44.51], [5.29, 2.78, 42.35], [5.29, 6.33, 42.36], [0.99, 2.34, 41.98], [0.99, 6.77, 41.98], [2.39, 4.56, 41.22], [4.61, 4.55, 41.19], [4.89, 0.7, 40.8], [2.18, 0.7, 40.37], [5.61, 4.55, 39.21], [1.48, 4.55, 38.76], [1.19, 0.7, 38.38], [5.8, 0.7, 38.35], [4.4, 2.93, 37.58], [4.41, 6.18, 37.59], [1.87, 2.47, 37.22], [1.88, 6.63, 37.21], [5.29, 2.78, 35.05], [5.29, 6.33, 35.06], [0.99, 2.34, 34.68], [0.99, 6.77, 34.68], [2.38, 4.55, 33.95], [4.61, 4.55, 33.92], [4.84, 0.69, 33.46], [2.12, 0.68, 32.99], [5.68, 4.62, 31.97], [1.63, 4.69, 31.45], [1.13, 0.74, 30.98], [5.73, 0.79, 30.97], [4.17, 2.99, 30.68], [4.04, 6.3, 30.9], [1.79, 2.57, 29.92], [1.76, 6.7, 29.76]], "largest_force_eV_per_A": 0.074}, "notes_on_the_results": {"warnings": ["YF₃'s bare levels, and so the dipole, are those of its partly filled plane, and may be far from a real surface's. So may the line-up, where the crystals hardly bond."]}, "run_times": ["structure search with the learned potential PET-MAD and D3 (160 atoms): 501 s on 16 vCPUs (Intel Xeon).", "r²SCAN+rVV10 potentials and edges of a bulk crystal in our DFT code, 2 runs (16 atoms): 5 to 12 s each on 16 vCPUs (AMD EPYC).", "HSE06 band edges of a bulk crystal in our DFT code, 2 runs (16 atoms): 9 to 16 s each on 16 vCPUs (AMD EPYC, Intel Xeon).", "r²SCAN+rVV10 relaxation of a slab in our DFT code, 3 runs (64 to 160 atoms): 104 to 303 s each on 16 vCPUs (AMD EPYC, Intel Xeon).", "r²SCAN+rVV10 single point of a slab in our DFT code, 3 runs (64 to 160 atoms): 108 to 354 s each on 16 vCPUs (AMD EPYC)."]}